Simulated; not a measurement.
{"formula": "Hf5In3B", "space_group": "P6_3/mcm", "property": "Bader charges", "method": {"name": "r²SCAN, with Bader's analysis of the density", "program": "our DFT code", "known_error": "In our tests on over 100 crystals, our DFT code's and VASP's mean charges of an element differed by 0.01 e in the median, and by about 0.3 e at most, in perchlorates, where our DFT code's match a calculation with all the electrons."}, "notes": ["Sites are numbered by element in the order of the structure's list, and are given only where an element's atoms differ by 0.05 e or more.", "A Bader charge is not an oxidation state: in a salt it's usually smaller, and in an alloy it also counts how the atoms share the space.", "Our own script averages the atoms' charges, and gives any maximum of the density on a bond between two like atoms of a non-metal or metalloid to those atoms.", "Electrons between the atoms, as in an electride, count as an atom's unless the density has a maximum there.", "The values leave out spin–orbit coupling."], "values": {"mean_charges_e": {"Hf": 1.24, "In": -1.41, "B": -1.97}, "charges_of_unlike_sites_e": {"Hf1": 0.91, "Hf2": 1.47}, "mean_basin_volumes_Å3": {"Hf": 16.5, "In": 27.3, "B": 15.4}}, "structure": {"cell": {"a": 8.514, "c": 5.722}, "sites": [["Hf", "4d", "1/3", "2/3", 0], ["Hf", "6g", 0.2256, 0, 0.25], ["In", "6g", 0.6026, 0, 0.25], ["B", "2b", 0, 0, 0]], "relaxed_in": "r²SCAN", "starting_structure": "a guess, made by putting other elements into another crystal's structure, and relaxing or resizing it with learned potentials"}, "ground_state": {"method": "r²SCAN", "program": "our DFT code", "energy_above_hull_meV_per_atom": 0, "magnetic_order": "none"}, "run_times": {"this_property": ["Our DFT code, r²SCAN single point with Bader charges (18 atoms, 324 k-points): 27 s on 16 vCPUs (Intel Xeon)."]}}